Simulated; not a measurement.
{"series": "Adsorption of EtSH on fluorinated SiO₂", "what_changes": "its form and face", "about": "These values are gathered from the members' own records, and the series may have further members that aren't given here. A pair of members is compared in the methods that have both. The methods disagree on it if two put it in opposite orders, each by more than any stated margin, and it's otherwise too close to tell if one is within that margin. Signs are counted likewise. A percentage is null where the mean size is within the margin. Agreement between methods doesn't show that they're right.", "quantities": [{"quantity": "adsorption energy, in eV", "methods_and_checks": ["Plane-wave PAW DFT, with one adsorbate in a periodic slab's cell. A learned potential proposed the poses, r²SCAN+rVV10 relaxed the best, and the other functionals took its lowest structure, which they relaxed again on metals and left as it was elsewhere, so another form may be lower in them. Each value is for the lowest structure found in which the adsorbate stays whole, counted from the clean slab and the free adsorbate, and is negative for binding. A member that reacted in every start, or in effect in its lowest structure, is missing. Reactions weren't searched for and no barrier was calculated, so a member with no remark on a lower product may be only metastable too. Members can also differ in their cell, as each one's coverage shows, and unlike surfaces in their slab's thickness and in how fully they're ended."], "members": [{"member": "α-quartz SiO₂(0001) with 9.7 F per nm²", "note": "0.7 per nm²; no bond to the surface; its class is unchecked against measurements", "r²SCAN+rVV10": -0.31, "rev-vdW-DF2": -0.24, "RPBE-D3": -0.25, "HSE06-D3": -0.3, "ωB97M-V": -0.3}, {"member": "α-cristobalite SiO₂(101) with 4.9 F per nm²", "note": "0.6 per nm²; no bond to the surface; its class is unchecked against measurements", "r²SCAN+rVV10": -0.38, "rev-vdW-DF2": -0.32, "RPBE-D3": -0.33, "HSE06-D3": -0.4, "ωB97M-V": -0.39}, {"member": "amorphous SiO₂ with 4.1 F per nm²", "note": "0.7 per nm²; no bond to the surface, reaching below the outermost atoms; counted from a metastable form of the clean slab; its class is unchecked against measurements", "r²SCAN+rVV10": -0.45, "rev-vdW-DF2": -0.41, "RPBE-D3": -0.44, "HSE06-D3": -0.53, "ωB97M-V": -0.48}], "agreement": {"margin": 0.05, "all methods": {"on_each_member's_sign": {"agree": 3, "disagree": 0}, "on_each_pair's_order": {"agree": 3, "disagree": 0}}, "rev-vdW-DF2 against r²SCAN+rVV10": {"on_each_member's_sign": {"agree": 3, "disagree": 0}, "on_each_pair's_order": {"agree": 3, "disagree": 0}, "mean_difference": 0.0567, "mean_absolute_difference_as_percent_of_the_mean_size": 14.9, "mean_absolute_difference_in_changes_between_members_as_percent_of_their_mean_size": 21.4}, "RPBE-D3 against r²SCAN+rVV10": {"on_each_member's_sign": {"agree": 3, "disagree": 0}, "on_each_pair's_order": {"agree": 3, "disagree": 0}, "mean_difference": 0.04, "mean_absolute_difference_as_percent_of_the_mean_size": 10.5, "mean_absolute_difference_in_changes_between_members_as_percent_of_their_mean_size": 35.7}, "HSE06-D3 against r²SCAN+rVV10": {"on_each_member's_sign": {"agree": 3, "disagree": 0}, "on_each_pair's_order": {"agree": 3, "disagree": 0}, "mean_difference": -0.03, "mean_absolute_difference_as_percent_of_the_mean_size": 9.6, "mean_absolute_difference_in_changes_between_members_as_percent_of_their_mean_size": 64.3}, "ωB97M-V against r²SCAN+rVV10": {"on_each_member's_sign": {"agree": 3, "disagree": 0}, "on_each_pair's_order": {"agree": 3, "disagree": 0}, "mean_difference": -0.01, "mean_absolute_difference_as_percent_of_the_mean_size": 4.4, "mean_absolute_difference_in_changes_between_members_as_percent_of_their_mean_size": 28.6}}}]}